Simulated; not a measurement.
{"formula": "Tl2Mo2O7", "space_group": "P-1", "property": "orbital make-up of the electronic states", "method": {"name": "r²SCAN, with Löwdin's projections of the states", "program": "our DFT code", "known_error": "In our tests on 61 crystals, our DFT code and VASP agreed within 0.05 eV on a centre and 1 point on a share nine times in ten, but another choice of orbitals often changes a share by 10 to 60% of itself, and typically moves a centre by 0.1 eV, or by 0.3 for an early metal's d and 0.7 for a metal's p."}, "notes": ["Our DFT code projects the states on free atoms' orbitals, made orthogonal by Löwdin's method, and our own script averages over energy, so counts and shares are approximate.", "A shell's centre is the mean energy of the middle 80% of its filled states, over all its element's atoms, and its marks are the means around their 10% and 90% points. Its count includes its share of the bonds, so a formally empty shell has one too.", "What a shell has below the lowest energy that is counted, as in the 2s bands of N, O and F, is left out, so its count can be short.", "Energies are from the valence-band top, and states are counted down to −12 eV, or −17 for Tl 6s. A shell may have gaps between its marks, so its centre is a mean and needn't be a level. Weight in a distant band can pull a mark far out, and the centre too.", "The shares of the highest filled and the lowest empty state are means over any states that are degenerate with them. Those within 0.3 eV can differ, since a flatter band nearby can outweigh that state.", "The rest of the states lies in shells that aren't named, such as most elements' outer s, or in no orbital, as between the atoms. Most metals' empty p shells aren't projected on, so their neighbours' counts and shares take in part of that weight.", "These states are calculated without spin–orbit coupling, which would split Tl 6p.", "The remaining notes are on the crystal's structure and ground state.", "The gap in r²SCAN is typically 20 to 30% too narrow, by our tests."], "caution": "The crystal's structure or ground state is in some doubt; see the notes after the results.", "structure": {"cell": {"a": 7.191, "b": 7.321, "c": 7.726, "alpha": 83.56, "beta": 67.71, "gamma": 87.12}, "sites": [["Tl", "2i", 0.1837, 0.3205, 0.3518], ["Tl", "2i", 0.2614, 0.8711, 0.0724], ["Mo", "2i", 0.2552, 0.4174, 0.8024], ["Mo", "2i", 0.3315, 0.8507, 0.5484], ["O", "2i", -0.0028, 0.4008, 0.8514], ["O", "2i", 0.1205, 0.9598, 0.6937], ["O", "2i", 0.2311, 0.7065, 0.441], ["O", "2i", 0.326, 0.2961, 0.9753], ["O", "2i", 0.3395, 0.6575, 0.7598], ["O", "2i", 0.3796, 0.3141, 0.5936], ["O", "2i", 0.4517, 0.0303, 0.3592]], "relaxed_in": "r²SCAN", "starting_structure": "a guess, made by putting other elements into another crystal's structure, and relaxing or resizing it with learned potentials"}, "values": {"filled_shells": {"Tl 6s": {"electrons_per_atom": 1.9, "centre_eV": -2.37, "lower_mark_eV": -5.2, "upper_mark_eV": -0.3}, "Tl 6p": {"electrons_per_atom": 0.5, "centre_eV": -3.23, "lower_mark_eV": -5.3, "upper_mark_eV": -1.2}, "Mo 4d": {"electrons_per_atom": 3.4, "centre_eV": -4.27, "lower_mark_eV": -5.5, "upper_mark_eV": -2.6}, "O 2p": {"electrons_per_atom": 4.7, "centre_eV": -2.61, "lower_mark_eV": -5.0, "upper_mark_eV": -0.9}}, "shares_within_0.3_eV_of_the_valence_band_top_percent": {"O 2p": 56, "Tl 6s": 37, "Mo 4d": 3, "Tl 6p": 1, "the rest": 2}, "shares_within_0.3_eV_of_the_conduction_band_bottom_percent": {"Mo 4d": 60, "O 2p": 28, "Tl 6p": 6, "the rest": 5}, "shares_of_the_highest_filled_state_percent": {"O 2p": 57, "Tl 6s": 38, "Mo 4d": 3, "the rest": 2}, "shares_of_the_lowest_empty_state_percent": {"Mo 4d": 61, "O 2p": 26, "Tl 6p": 8, "the rest": 4}}, "ground_state": {"method": "r²SCAN", "program": "our DFT code", "energy_above_hull_meV_per_atom": 0, "magnetic_order": "none"}, "notes_on_the_results": {"notes": ["The remaining notes are on the crystal's structure and ground state.", "Learned potentials relaxed some other structures of this formula and put them higher, and DFT didn't calculate them, so one may still be lower."]}, "run_times": {"this_property": ["Our DFT code, r²SCAN single point with density of states (22 atoms, 4×4×4 k-mesh, 576-point k-mesh for the density of states): 2.4 min on 16 vCPUs (Intel Xeon)."]}}